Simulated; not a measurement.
{"formula": "MgCd3O4", "space_group": "Cmmm", "property": "Seebeck coefficient against doping and temperature", "of": {"carriers": "holes"}, "method": {"name": "Boltzmann equation at a constant relaxation time, on HSE06's bands with spin–orbit coupling, as our own script fitted them to its levels and r²SCAN's", "program": "The DFT code and BoltzTraP2 26.3.1", "known_error": "In our tests on 16 doped crystals with gaps under 1 eV in r²SCAN, it missed 66 measured coefficients by 20 μV/K in the median, and nine in ten by under 70."}, "notes": ["BoltzTraP2 interpolated the bands from 579 k-points that symmetry leaves distinct, and misses further points near the edges by about 1 meV.", "Each mass is that of one parabolic band with as many holes and the same conductivity or Seebeck coefficient.", "The values without an axis are for grains of all orientations side by side.", "While one sign of carrier conducts, the coefficient depends on how the relaxation time changes with energy, and not on its length. The second set of values has scattering in proportion to the density of states, which in doped crystals missed measurements by more, nearly always falling short, and sometimes had the wrong sign.", "Doping only moves the Fermi level in the static crystal's bands, which is crude at 10²¹ per cm³. Phonon drag and polarons are left out, and whether the crystal can be so doped or so heated isn't calculated.", "The remaining notes are on the crystal's structure and ground state.", "The gap of an oxide of Zn, Cd, In or tetravalent Sn in r²SCAN is often half the real one."], "caution": "Some of these results are doubtful; see the notes after them.", "structure": {"cell": {"a": 6.524, "b": 9.219, "c": 3.245}, "sites": [["Mg", "2a", 0, 0, 0], ["Cd", "2b", 0.5, 0, 0], ["Cd", "4f", 0.25, 0.25, 0.5], ["O", "4h", 0.2318, 0, 0.5], ["O", "4i", 0, 0.237, 0]], "relaxed_in": "r²SCAN", "starting_structure": "a guess, made by putting other elements into another crystal's structure, and relaxing or resizing it with learned potentials"}, "values": {"net_doping_per_cm3": [1e+18, 1e+19, 1e+20, 1e+21], "seebeck_coefficient_microvolt_per_K": {"300 K": [662, 466, 280, 128], "600 K": [772, 574, 377, 189], "900 K": [812, 617, 419, 224]}, "seebeck_coefficient_with_scattering_by_density_of_states_microvolt_per_K": {"300 K": [532, 337, 166, 86], "600 K": [692, 495, 304, 154], "900 K": [565, 570, 377, 199]}, "seebeck_coefficient_by_axis_microvolt_per_K": {"a": {"300 K": [702, 504, 316, 147], "600 K": [795, 597, 399, 202], "900 K": [826, 631, 433, 234]}, "b": {"300 K": [634, 437, 251, 106], "600 K": [746, 547, 352, 170], "900 K": [793, 598, 400, 208]}, "c": {"300 K": [699, 502, 313, 144], "600 K": [793, 595, 397, 201], "900 K": [825, 630, 432, 233]}}, "conductivity_over_relaxation_time_1e18_per_ohm_m_s": {"300 K": [0.034, 0.34, 3.4, 33], "600 K": [0.033, 0.33, 3.2, 32], "900 K": [0.032, 0.32, 3.1, 31]}, "conductivity_over_relaxation_time_by_axis_1e18_per_ohm_m_s": {"a": {"300 K": [0.021, 0.22, 2.2, 27], "600 K": [0.027, 0.27, 2.7, 28], "900 K": [0.028, 0.28, 2.8, 29]}, "b": {"300 K": [0.059, 0.58, 5.6, 43], "600 K": [0.044, 0.44, 4.3, 39], "900 K": [0.038, 0.38, 3.8, 36]}, "c": {"300 K": [0.022, 0.22, 2.3, 28], "600 K": [0.027, 0.27, 2.7, 29], "900 K": [0.028, 0.28, 2.8, 29]}}, "undoped_seebeck_coefficient_microvolt_per_K": {"900 K": -377}, "undoped_seebeck_coefficient_with_scattering_by_density_of_states_microvolt_per_K": {"900 K": -714}, "undoped_seebeck_coefficient_by_axis_microvolt_per_K": {"a": {"900 K": -417}, "b": {"900 K": -313}, "c": {"900 K": -403}}, "undoped_conductivity_over_relaxation_time_1e18_per_ohm_m_s": {"900 K": 0.0032}, "undoped_conductivity_over_relaxation_time_by_axis_1e18_per_ohm_m_s": {"a": {"900 K": 0.0031}, "b": {"900 K": 0.0033}, "c": {"900 K": 0.0031}}, "undoped_carriers_of_each_sign_per_cm3": {"900 K": 2.1e+16}, "fermi_level_below_the_valence_band_top_eV": {"300 K": [-0.11, -0.05, 0.01, 0.1], "600 K": [-0.31, -0.19, -0.07, 0.07], "900 K": [-0.52, -0.34, -0.16, 0.03]}, "conductivity_mass_in_electron_masses": {"300 K": [0.83, 0.83, 0.84, 0.86], "600 K": [0.87, 0.87, 0.87, 0.88], "900 K": [0.89, 0.89, 0.9, 0.91]}, "seebeck_mass_in_electron_masses": {"300 K": [3.7, 3.7, 4.0, 4.9], "600 K": [4.3, 4.3, 4.4, 4.4], "900 K": [4.0, 4.0, 4.0, 3.9]}, "highest_power_factor_over_relaxation_time_1e10_W_per_m_K2_s": {"300 K": 54, "600 K": 110, "900 K": 160}, "doping_at_that_power_factor_per_cm3": {"300 K": 1e+21, "600 K": 1e+21, "900 K": 1e+21}, "seebeck_coefficient_at_that_power_factor_microvolt_per_K": {"300 K": 128, "600 K": 189, "900 K": 224}, "gap_of_these_bands_eV": 1.33}, "ground_state": {"method": "r²SCAN", "program": "dft", "energy_above_hull_meV_per_atom": 61, "magnetic_order": "none"}, "notes_on_the_results": {"notes": ["The bands are r²SCAN's, corrected by a fit to HSE06's own levels at 48 k-points. Near the edges the fit misses a point that is left out of it by about 1 meV, on average.", "The bands have a gap of 1.33 eV, against a gap of 0.50 eV in r²SCAN with spin–orbit coupling.", "Within 0.3 eV of their top, the valence bands have maxima at Γ (one valley), at the zone-boundary point k = (0, 1, 0.5) (one valley, 0.01 eV lower), at Γ (one valley, 0.08 eV lower) and at the zone-boundary point k = (0, 1, 0.5) (one valley, 0.10 eV lower). Here k is in the reciprocal axes of the conventional cell. Valleys with a barrier of under 15 meV between them count as one.", "At 900 K and light doping, the undoped crystal's own electrons and holes shrink the second set's values, which then hang on the gap.", "The undoped values hang on the gap, and the coefficient above all on the assumption that electrons and holes have the same relaxation time. At 900 K they hold only for a perfect crystal, since a real one's defects can outnumber so few carriers. At 900 K the coefficient can be tens of μV/K off, since the sums count no state over 18 kT from the Fermi level. At 300 and 600 K the gap is too wide for the sums to give them.", "The highest power factor is sought among the dopings of 10¹⁷ to 10²¹ per cm³ that give the coefficient the carriers' own sign, and leave the Fermi level within 0.5 eV of the gap. At 300, 600 and 900 K it is still rising at one of those limits.", "The remaining notes are on the crystal's structure and ground state.", "Learned potentials relaxed some other structures of this formula and put them higher, and DFT didn't calculate them, so one may still be lower."]}, "run_times": {"this_property": ["r²SCAN+SOC single point with band energies, 8 runs (8 atoms, 225 k-points): from 6 s (bands at 4 k-points) to 22 s (bands at 129 k-points) on 16 vCPUs (AMD EPYC), summing to 1.7 min.", "Gaussian-process model of a hybrid's correction to the bands, 3 runs: 1 to 2 s each on 4 vCPUs (AMD EPYC), summing to 4 s.", "HSE06+SOC single point with band energies, 2 runs (8 atoms, 45 k-points, light settings): 25 s (bands at 20 k-points) and 63 s (bands at 16 k-points) on 16 vCPUs.", "BoltzTraP2, band interpolation and Boltzmann transport (8 atoms, 5 bands, 579 irreducible k-points): 6 s on 4 vCPUs (AMD EPYC).", "BoltzTraP2, band interpolation and search for valleys (8 atoms, 5 bands, 579 irreducible k-points): 5 s on 4 vCPUs (AMD EPYC).", "Together these used 52 vCPU-minutes."]}}